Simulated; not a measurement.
{"material": "P-43m Cu₃TaTe₄(110) on F-43m InAs(110)", "family": "junctions of semiconductors and insulators", "design": {"substrate": "InAs", "film": "Cu3TaTe4", "fit": 1}, "method": "One abrupt interface between two stoichiometric slabs in vacuum, at 0 K, with the film strained to the substrate. Indices are on the axes of each space group's standard setting. Each crystal was relaxed beforehand in r²SCAN+rVV10 in VASP. The learned potential PET-MAD ranked its faces and endings, and with D3 chose the arrangement, and but for magnetic metals and some other magnets set the film's thinning and inner displacements and each slab's far face, which DFT holds as they are. r²SCAN+rVV10 in our DFT code (PAW, 480 eV, dipole correction) relaxed up to 6 Å on each side of the interface, and the same atoms of each slab alone, for up to three pairs of endings. The values are those of the pair with the highest work of separation less the cost of its two cuts, which is the potential's less what the bare slabs gain in DFT. That pair's bare film is then compared, by its shape, with a table, made once beforehand, of the substrates that this library's calculations relaxed for the same cut of its face. Here the most like of them lies clearly above the lowest in a cell that tiles this one, of those with no more paired anions. So the film is also started from that lowest slab, strained to fit, and relaxed and run in the same way as the search's. It ends 0.14 J/m² lower, so the work of separation, the film's bare levels and the dipole are that film's. The field that carries the film's band edges to the interface in the joined cell is still fitted with the search's own film. Band edges are those of the unstrained bulk crystals in HSE06, plus any spin–orbit shift, lined up by the atoms' potentials in each slab's middle, and followed to the interface along any field there. The spin–orbit shifts of InAs are HSE06's own, on that build. They're how far the whole zone's edges move, against the mean potential, when the coupling is turned on. The spin–orbit shifts of Cu₃TaTe₄ are from r²SCAN in VASP.", "check_against_measurements": {"summary": "The valence offsets were compared with published measurements on 103 pairs, whatever face was measured, and the conduction offsets on 40, many of them derived from measured gaps. They were 0.91 and 0.93 eV off (root mean square). Half of the valence offsets were within 0.38 eV, but 19 missed by over 1 eV, and the worst by 3.9 eV. Sorted afterwards, those with a face that is said to be made neutral by a partly filled plane, or with a warning of a field, did no better than predicting no change, and those with a gap of over 6 eV were about 1.2 eV off. The work and the dipole are unchecked. About a fifth of the library was added after this comparison: most of its magnets, ordered alloys and semimetals, every crystal of over 24 atoms, and those with Pr, Nd or a noble gas.", "properties": {"valence offset": {"bar": "missed, with a mean error in a change of 0.92 eV, against a bar of 0.35 and 1.76 for predicting no change", "least_change_taken_as_resolved": "0.95 eV"}, "conduction offset": {"bar": "missed, with a mean error in a change of 0.70 eV, against a bar of 0.35 and 1.42 for predicting no change", "least_change_taken_as_resolved": "0.95 eV"}}}, "known_limit": "Our DFT code often warns that a k-mesh, which is shifted off Γ, lacks the crystal's symmetry. For 107 bulk crystals with that warning, the HSE06 gaps were within 0.1 eV of VASP's. Its effect on the slabs is untested.", "warnings": ["Nothing tests how far the two crystals would react in time, or whether this interface could be grown. Other faces, endings or oxygen contents can give very different values."], "caution": "Some of these results are doubtful; see the notes after them.", "substrate": {"formula": "InAs", "space_group": "F-43m", "lattice_lengths_A": [6.088, 6.088, 6.088], "face": "(110)", "cells_in_the_ending": 1, "outer_planes_before_relaxing": "InAs, InAs at 2.2 Å", "on_the_relaxed_bare_face": "each element's outermost atom lies at a depth of 0.0 Å for As and 0.7 Å for In", "hse06_gap_eV": 0.27, "r2scan_rvv10_gap_without_spin_orbit_coupling_eV": 0.12, "spin_orbit_coupling_included": true, "bare_ionisation_energy_eV": 5.11, "bare_electron_affinity_eV": 4.84}, "film": {"formula": "Cu3TaTe4", "space_group": "P-43m", "lattice_lengths_A": [5.907, 5.907, 5.907], "face": "(110)", "cells_in_the_ending": 1, "outer_planes_before_relaxing": "CuTe, CuTaTe₂ at 2.2 Å (the cut goes through a plane of Cu₂Te₂, and leaves it partly filled, with CuTe)", "on_the_relaxed_bare_face": "each element's outermost atom lies at a depth of 0.0 Å for Te, 2.0 Å for Ta and 2.0 Å for Cu", "note": "The lattice lengths are the unstrained crystal's, and the bare levels the strained film's.", "hse06_gap_eV": 1.63, "r2scan_rvv10_gap_without_spin_orbit_coupling_eV": 1.26, "spin_orbit_coupling_included": true, "bare_ionisation_energy_eV": 5.7, "bare_electron_affinity_eV": 4.07}, "fit": "1 cell of Cu₃TaTe₄(110) on 2 of InAs(110), with [001] along [001], in 52.4 Å² and 92 atoms; the film is strained by +3.0% and +3.0% in the plane and −2.0% along its normal", "values": {"valence_offset_eV": 0.21, "conduction_offset_eV": 1.57, "work_of_separation_J_per_m2": 0.52, "shortest_distance_across_A": 2.31, "interface_dipole_eV": 0.8, "alignment": "staggered (type II), with the lower conduction edge in InAs and the higher valence edge in Cu₃TaTe₄"}, "standard_errors": {"valence_offset_eV": 0.2, "conduction_offset_eV": 0.2, "interface_dipole_eV": 0.2}, "definitions": {"valence_offset_eV": "The film's valence edge less the substrate's.", "conduction_offset_eV": "The film's conduction edge less the substrate's.", "work_of_separation_J_per_m2": "The energy to part the interface into two relaxed slabs, with the film still strained.", "shortest_distance_across_A": "The shortest distance between an atom of the substrate and one of the film.", "interface_dipole_eV": "How far joining raises the film's levels against the substrate's, from where a common vacuum level puts them.", "standard_errors": "Rough allowances for tied endings, a field in a slab, charge in r²SCAN's bands or a semimetal's gap on the k-mesh. They aren't statistical, and leave out the method's own error."}, "search": ["the learned potential PET-MAD, with D3's dispersion, relaxed 32 placings, and has a work of separation of 0.66 J/m² for this one, against its own bare slabs", "InAs ends, before relaxing and in one cell of its face, in InAs, InAs at 2.2 Å", "Cu₃TaTe₄ ends, before relaxing and in one cell of its face, in CuTe, CuTaTe₂ at 2.2 Å (the cut goes through a plane of Cu₂Te₂, and leaves it partly filled, with CuTe)"], "other_endings": [], "bonding": "shortest distance across 2.31 Å (Cu–As, the film's atom first); contacts within 1.17 times their covalent radii and 0.7 Å of both atoms' shortest: Cu–As 1.9 per nm² at 2.31 Å, Te–In 1.9 per nm² at 3.03 Å", "structure": {"cell_A": [[0.0, 6.088, 0.0], [-8.609, 0.0, 0.0], [0.0, 0.0, 64.0]], "symbols": "In As In As In As In As In As In As In As In As In As In As In As In As In As In As In As In As In As In As In As In As In As In As Te Cu Cu Ta Te Te Te Cu Cu Te Cu Ta Te Te Te Cu Cu Te Cu Ta Te Te Te Cu Cu Te Cu Ta Te Te Te Cu Cu Te Cu Ta Te Te Te Cu Cu Te Cu Ta Te Te Cu Te", "substrate_atoms": 44, "positions_from_the_learned_potential_A": [[-4.3, 0.43, 8.46], [-2.15, 1.72, 7.73], [-2.14, 3.03, 10.04], [-4.3, 4.55, 10.16], [-4.3, 0.02, 12.31], [-2.15, 1.55, 12.26], [-2.15, 3.04, 14.43], [-4.3, 4.57, 14.43], [-0.0, 6.09, 16.58], [-2.15, 1.52, 16.58], [-2.15, 3.04, 18.74], [-0.0, 4.57, 18.74], [-4.3, 0.0, 20.89], [-2.15, 1.52, 20.89], [-2.15, 3.04, 23.04], [-4.3, 4.57, 23.04], [-4.31, 0.02, 25.16], [-2.16, 1.54, 25.21], [-2.19, 3.08, 27.37], [-4.34, 4.56, 27.31], [-4.38, 0.28, 29.19], [-2.11, 1.58, 29.54], [-8.61, 0.43, 8.46], [-6.45, 1.72, 7.73], [-6.45, 3.03, 10.04], [-8.6, 4.55, 10.16], [-8.61, 0.02, 12.31], [-6.45, 1.55, 12.26], [-6.46, 3.04, 14.43], [0.0, 4.57, 14.43], [-4.3, 6.09, 16.58], [-6.46, 1.52, 16.58], [-6.46, 3.04, 18.74], [-4.3, 4.57, 18.74], [0.0, 0.0, 20.89], [-6.46, 1.52, 20.89], [-6.46, 3.04, 23.04], [0.0, 4.57, 23.04], [-8.61, 0.02, 25.15], [-6.46, 1.54, 25.21], [-6.44, 2.98, 27.44], [-8.6, 4.52, 27.29], [-8.49, 0.35, 29.01], [-6.47, 1.74, 29.8], [-8.59, 4.45, 56.27], [-6.64, 3.01, 55.82], [-0.0, 5.91, 54.1], [-0.03, 2.85, 54.12], [-6.42, 1.27, 54.07], [-2.14, 1.32, 54.17], [-4.32, 4.4, 52.18], [-2.18, 2.88, 52.09], [-6.47, 2.93, 52.06], [-0.03, 4.4, 51.96], [-4.33, 5.91, 50.04], [-4.32, 2.84, 50.04], [-2.16, 1.3, 50.04], [-6.48, 1.3, 50.04], [-0.02, 4.41, 48.08], [-6.48, 2.91, 47.99], [-2.17, 2.9, 47.99], [-4.32, 4.41, 47.9], [-0.02, 5.91, 45.95], [-0.01, 2.84, 45.95], [-6.47, 1.3, 45.95], [-2.18, 1.3, 45.95], [-4.33, 4.41, 43.99], [-2.17, 2.91, 43.9], [-6.47, 2.9, 43.9], [-0.02, 4.41, 43.81], [-4.33, 5.91, 41.86], [-4.32, 2.84, 41.85], [-2.16, 1.3, 41.86], [-6.48, 1.3, 41.85], [-0.02, 4.41, 39.9], [-6.48, 2.91, 39.81], [-2.17, 2.9, 39.81], [-4.32, 4.41, 39.72], [-0.02, 5.91, 37.76], [-0.01, 2.84, 37.76], [-6.47, 1.3, 37.76], [-2.18, 1.3, 37.76], [-4.31, 4.44, 35.88], [-2.17, 2.93, 35.74], [-6.46, 2.91, 35.74], [-0.01, 4.4, 35.62], [-4.34, 5.95, 33.74], [-4.33, 2.9, 33.72], [-2.17, 1.32, 33.67], [-6.45, 1.37, 33.65], [-2.71, 2.59, 31.54], [-4.43, 4.46, 31.58]], "relaxed_positions_A": [[-4.3, 0.43, 8.46], [-2.15, 1.72, 7.73], [-2.14, 3.03, 10.04], [-4.3, 4.55, 10.16], [-4.3, 0.02, 12.31], [-2.15, 1.55, 12.26], [-2.15, 3.04, 14.43], [-4.3, 4.57, 14.43], [0.0, 6.09, 16.58], [-2.15, 1.52, 16.58], [-2.15, 3.04, 18.74], [0.0, 4.57, 18.74], [-4.3, 0.0, 20.89], [-2.15, 1.52, 20.89], [-2.15, 3.04, 23.04], [-4.3, 4.57, 23.04], [-4.31, 0.01, 25.17], [-2.16, 1.54, 25.21], [-2.19, 3.07, 27.39], [-4.34, 4.57, 27.32], [-4.38, 0.27, 29.23], [-2.12, 1.58, 29.57], [-8.61, 0.43, 8.46], [-6.45, 1.72, 7.73], [-6.45, 3.03, 10.04], [-8.6, 4.55, 10.16], [-8.61, 0.02, 12.31], [-6.45, 1.55, 12.26], [-6.46, 3.04, 14.43], [0.0, 4.57, 14.43], [-4.3, 6.09, 16.58], [-6.46, 1.52, 16.58], [-6.46, 3.04, 18.74], [-4.3, 4.57, 18.74], [0.0, 0.0, 20.89], [-6.46, 1.52, 20.89], [-6.46, 3.04, 23.04], [0.0, 4.57, 23.04], [-8.61, 0.02, 25.17], [-6.46, 1.54, 25.21], [-6.45, 2.97, 27.45], [-8.6, 4.52, 27.29], [-8.49, 0.34, 29.04], [-6.47, 1.75, 29.8], [-8.59, 4.48, 56.29], [-6.64, 3.05, 55.84], [-0.01, 5.94, 54.12], [-0.03, 2.88, 54.13], [-6.42, 1.3, 54.09], [-2.14, 1.35, 54.19], [-4.32, 4.43, 52.2], [-2.18, 2.91, 52.11], [-6.47, 2.96, 52.08], [-0.03, 4.43, 51.98], [-4.33, 5.94, 50.06], [-4.32, 2.88, 50.05], [-2.16, 1.33, 50.06], [-6.48, 1.34, 50.05], [-0.02, 4.44, 48.1], [-6.48, 2.94, 48.01], [-2.17, 2.94, 48.01], [-4.32, 4.44, 47.92], [-0.02, 5.94, 45.96], [-0.02, 2.88, 45.96], [-6.47, 1.33, 45.97], [-2.18, 1.34, 45.96], [-4.33, 4.44, 44.01], [-2.17, 2.94, 43.92], [-6.47, 2.94, 43.92], [-0.02, 4.44, 43.83], [-4.33, 5.94, 41.87], [-4.32, 2.88, 41.87], [-2.16, 1.33, 41.87], [-6.48, 1.34, 41.87], [-0.02, 4.44, 39.92], [-6.48, 2.94, 39.83], [-2.17, 2.94, 39.83], [-4.32, 4.44, 39.73], [-0.02, 5.94, 37.78], [-0.02, 2.88, 37.78], [-6.47, 1.33, 37.78], [-2.18, 1.34, 37.78], [-4.32, 4.44, 35.87], [-2.17, 2.94, 35.73], [-6.47, 2.92, 35.74], [-0.01, 4.43, 35.63], [-4.32, 5.96, 33.75], [-4.33, 2.9, 33.73], [-2.16, 1.34, 33.67], [-6.44, 1.37, 33.65], [-2.69, 2.62, 31.55], [-4.42, 4.46, 31.58]], "largest_force_eV_per_A": 0.025}, "notes_on_the_results": {"warnings": ["Cu₃TaTe₄'s bare levels, and so the dipole, are those of its partly filled plane, and may be far from a real surface's. So may the line-up, where the crystals hardly bond.", "In r²SCAN's narrower gaps the two crystals' bands overlap, so charge that passes between them may make the offsets too small.", "Alone, the slab of Cu₃TaTe₄ has rearranged, moving an atom of Cu by 3.1 Å. Its bare levels are that slab's, and the work is measured against it.", "The joined cell is the search's own, and wasn't started again from the lower bare film, so it may not be the lowest. A lower one would have a higher work, and could have another line-up and dipole.", "The comparison with measurements had each search's own bare slabs and joined cell, so it doesn't test a work that is found this way.", "The comparison with measurements had no search of the whole zone, and took every spin–orbit shift from r²SCAN, so it doesn't test how the edges of InAs are found here."]}, "run_times": ["structure search with the learned potential PET-MAD and D3 (92 atoms): 116 s on 16 vCPUs (AMD EPYC).", "r²SCAN+rVV10 potentials and edges of a bulk crystal in our DFT code, 2 runs (2 to 8 atoms): 4 to 8 s each on 16 vCPUs (AMD EPYC).", "HSE06 band edges of a bulk crystal in our DFT code, 2 runs (2 to 8 atoms): 6 to 18 s each on 16 vCPUs (AMD EPYC).", "r²SCAN+rVV10 relaxation of a slab in our DFT code, 3 runs (44 to 92 atoms): 39 to 227 s each on 16 vCPUs (AMD EPYC).", "r²SCAN+rVV10 single point of a slab in our DFT code, 3 runs (44 to 92 atoms): 24 to 229 s each on 16 vCPUs (AMD EPYC).", "r²SCAN+rVV10 relaxation of the film that starts from the table's slab in our DFT code (48 atoms): 89 s on 16 vCPUs (Intel Xeon).", "r²SCAN+rVV10 single point of the film that starts from the table's slab in our DFT code (48 atoms): 98 s on 16 vCPUs (Intel Xeon).", "HSE06 band edges of InAs, at listed points and over the zone, in our DFT code (2 atoms): 9 s on 16 vCPUs (AMD EPYC).", "HSE06 band edges of InAs over the zone, without and with spin–orbit coupling, each started from r²SCAN, in our DFT code (2 atoms): 99 s on 16 vCPUs (Intel Xeon).", "HSE06 band edges of Cu₃TaTe₄, at listed points and over the zone, in our DFT code (8 atoms): 28 s on 16 vCPUs (AMD EPYC)."]}